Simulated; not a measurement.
{"formula": "V12FeCo3", "space_group": "Pmmm", "property": "altermagnetism and spin splitting", "method": {"name": "r²SCAN", "program": "dft", "known_error": "Its classing of a given order agreed with a second analysis for all 137 antiferromagnets in our tests, so it is as sure as the calculated order and structure."}, "notes": ["In the calculated order, spins are opposed in all of the Fe–Fe pairs at 4.62 Å and in none at 6.53 Å. The real crystal's pattern can be another.", "The remaining notes are on the crystal's structure and ground state.", "r²SCAN can give a metal moments that are too large, or that the real one lacks, and can choose the wrong order."], "values": {"is_altermagnet": false, "largest_spin_moment_within_a_sphere_μB": 1.41}, "structure": {"cell": {"a": 4.618, "b": 4.619, "c": 9.235}, "sites": [["V", "2i", 0.2506, 0, 0], ["V", "2j", 0.2501, 0, 0.5], ["V", "2r", 0, 0.5, 0.1254], ["V", "2r", 0, 0.5, 0.3756], ["V", "4v", 0.5, 0.2504, 0.2494], ["Fe", "1f", 0.5, 0.5, 0], ["Co", "1h", 0.5, 0.5, 0.5], ["Co", "2q", 0, 0, 0.2509]], "relaxed_in": "r²SCAN", "starting_structure": "a guess, made by putting other elements into another crystal's structure, and relaxing or resizing it with learned potentials"}, "ground_state": {"method": "r²SCAN", "program": "dft", "energy_above_hull_meV_per_atom": 0, "magnetic_order": "antiferromagnetic"}, "notes_on_the_results": {"notes": ["It isn't an altermagnet, since a translation takes one spin's atoms to the other's, which makes the two spins' bands the same at every k-point. None of the orders that were searched is one."]}}